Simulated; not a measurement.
{"material": "amorphous Si₇₈Sc₂₂ oxide", "family": "silicate, aluminate and oxynitride glasses", "design": {"Al": 0, "Mg": 0, "Sr": 0, "La": 0, "Y": 0, "Sc": 22, "Ta": 0, "Ti": 0, "nitrogen": 0}, "nominal_atomic_percent": {"Si": 26.99, "Sc": 7.61, "O": 65.4}, "method": "One small cell of this glass, which a learned potential quenched from the melt. r²SCAN in the DFT code relaxed the atoms without spin, in a cell whose volume the potential had set, and HSE06 was run on the result. A gap lies between a cell's highest filled and lowest empty levels at Γ, so tail and defect states count. The formation energy is from the elements' crystals and O₂ and N₂ molecules, with no correction. The quench is many orders of magnitude faster than any real melt's, and the glass has no hydrogen or pores, so a deposited film may be denser or lighter. This composition may crystallise or unmix when it is really melted.", "check_against_measurements": "None of these values has been checked against measurements.", "atoms_in_the_cell": {"O": 51, "Sc": 6, "Si": 21}, "shows_crystalline_order": false, "formation_energy_ev_per_atom": -3.046, "r2scan_gap_ev": 3.861, "hse06_gap_ev": 5.231, "relaxation": {"converged": true, "steps": 7, "energy_change_ev": -0.101, "largest_force_left_ev_per_angstrom": 0.025}, "structure_from_the_learned_potential": {"cubic_cell_side_angstrom": 10.41, "positions_angstrom": {"O": [[2.861, 3.847, 2.796], [7.543, 2.113, 1.483], [2.561, 7.679, 2.085], [6.699, 0.493, 9.998], [4.964, 2.321, 2.402], [0.554, 3.175, 0.83], [5.347, 5.478, 10.129], [5.108, 10.4, 5.444], [5.245, 4.156, 7.802], [5.518, 2.801, 10.01], [10.268, 0.546, 5.267], [9.149, 8.167, 3.068], [2.756, 1.793, 1.084], [9.649, 10.349, 7.714], [0.63, 10.001, 2.541], [4.208, 9.876, 1.861], [9.335, 5.194, 0.589], [5.76, 2.532, 5.748], [4.871, 5.886, 3.763], [1.883, 6.006, 4.489], [8.708, 10.073, 1.189], [1.406, 5.748, 1.409], [2.938, 8.925, 4.763], [0.184, 2.406, 7.592], [1.593, 6.691, 9.662], [9.018, 1.569, 9.73], [2.308, 3.312, 9.274], [1.116, 0.974, 9.524], [9.644, 6.172, 8.542], [10.298, 4.581, 3.046], [0.762, 3.777, 5.383], [7.546, 6.926, 9.949], [2.564, 0.399, 6.596], [7.554, 4.471, 9.146], [5.21, 8.098, 0.103], [5.031, 1.514, 7.887], [2.7, 1.342, 3.679], [0.128, 8.117, 0.843], [2.606, 8.776, 10.32], [3.65, 8.627, 7.135], [4.215, 0.094, 9.682], [7.636, 0.515, 6.125], [9.892, 6.32, 5.012], [1.555, 5.823, 7.244], [8.845, 8.646, 5.634], [6.499, 6.505, 1.857], [3.203, 3.018, 6.496], [6.818, 4.135, 3.09], [1.019, 8.216, 7.593], [6.884, 1.426, 3.821], [7.435, 6.577, 4.274]], "Sc": [[2.306, 9.699, 8.433], [1.439, 1.722, 5.315], [2.539, 9.69, 2.899], [1.633, 3.811, 7.47], [2.214, 7.385, 6.032], [3.099, 5.784, 2.904]], "Si": [[6.536, 2.558, 2.697], [1.707, 2.361, 10.399], [0.196, 4.646, 1.445], [0.477, 5.102, 4.487], [9.121, 10.213, 6.124], [4.74, 2.846, 6.964], [8.804, 7.452, 4.491], [5.386, 1.259, 9.445], [9.842, 9.136, 1.934], [0.738, 6.764, 8.323], [6.355, 1.075, 5.304], [3.697, 9.788, 5.959], [8.023, 0.948, 0.45], [6.126, 6.791, 0.33], [6.401, 5.736, 3.298], [4.124, 9.268, 0.4], [3.346, 2.352, 2.529], [10.108, 1.248, 8.589], [8.553, 5.675, 9.661], [1.598, 7.39, 0.747], [5.93, 4.217, 9.278]]}}, "structure_relaxed_by_dft": {"cubic_cell_side_angstrom": 10.41, "positions_angstrom": {"O": [[2.837, 3.849, 2.784], [7.539, 2.115, 1.462], [2.607, 7.662, 2.039], [6.727, 0.486, 9.977], [4.948, 2.338, 2.389], [0.534, 3.161, 0.868], [5.351, 5.488, 10.098], [5.075, 10.407, 5.404], [5.305, 4.149, 7.786], [5.542, 2.804, 9.993], [10.223, 0.554, 5.248], [9.15, 8.179, 3.046], [2.727, 1.777, 1.103], [9.617, 10.351, 7.698], [0.669, 9.96, 2.509], [4.208, 9.869, 1.846], [9.327, 5.188, 0.635], [5.747, 2.536, 5.707], [4.87, 5.849, 3.796], [1.875, 6.033, 4.51], [8.759, 10.102, 1.152], [1.375, 5.738, 1.458], [2.897, 8.919, 4.775], [0.253, 2.347, 7.527], [1.658, 6.644, 9.693], [9.011, 1.62, 9.685], [2.266, 3.316, 9.305], [1.083, 0.962, 9.54], [9.675, 6.176, 8.605], [10.28, 4.566, 3.086], [0.768, 3.8, 5.411], [7.567, 6.94, 9.987], [2.545, 0.419, 6.579], [7.578, 4.479, 9.181], [5.212, 8.104, 0.088], [5.09, 1.512, 7.864], [2.69, 1.344, 3.699], [0.128, 8.087, 0.82], [2.622, 8.815, 10.268], [3.627, 8.663, 7.127], [4.235, 0.128, 9.687], [7.602, 0.507, 6.102], [9.881, 6.336, 5.0], [1.546, 5.835, 7.269], [8.833, 8.648, 5.608], [6.439, 6.48, 1.855], [3.23, 3.045, 6.525], [6.812, 4.122, 3.082], [1.048, 8.215, 7.663], [6.876, 1.4, 3.791], [7.428, 6.575, 4.253]], "Sc": [[2.327, 9.719, 8.451], [1.357, 1.74, 5.337], [2.556, 9.692, 2.898], [1.672, 3.806, 7.493], [2.21, 7.397, 6.069], [3.11, 5.776, 2.93]], "Si": [[6.529, 2.551, 2.683], [1.676, 2.349, 0.019], [0.182, 4.627, 1.49], [0.469, 5.112, 4.509], [9.085, 10.209, 6.109], [4.772, 2.849, 6.956], [8.791, 7.456, 4.461], [5.418, 1.264, 9.426], [9.86, 9.128, 1.905], [0.768, 6.753, 8.382], [6.331, 1.077, 5.273], [3.668, 9.812, 5.935], [8.044, 0.965, 0.426], [6.125, 6.795, 0.32], [6.389, 5.719, 3.298], [4.13, 9.277, 0.385], [3.327, 2.354, 2.541], [10.113, 1.242, 8.561], [8.564, 5.685, 9.709], [1.586, 7.331, 0.778], [5.955, 4.223, 9.275]]}}, "run_times": ["a learned potential's quench at 7 K/ps in LAMMPS, 4 melts to a run, 4 runs (399 to 401 atoms): 2,831 to 3,118 s each on 4 vCPUs (AMD EPYC, Intel Xeon).", "a learned potential's quench of 6 small cells in LAMMPS (81 atoms): 155 s on 4 vCPUs (AMD EPYC).", "r²SCAN relaxation, 6 runs (78 to 81 atoms): 39 to 71 s each on 16 vCPUs (AMD EPYC, Intel Xeon).", "r²SCAN single point, 6 runs (78 to 81 atoms): 5 to 8 s each on 16 vCPUs (AMD EPYC, Intel Xeon).", "HSE06 single point, 6 runs (78 to 81 atoms): 11 to 17 s each on 16 vCPUs (AMD EPYC)."]}